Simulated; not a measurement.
{"material": "P-6m2 MoP(0001) on R3m MoS₂(0001)", "family": "metals on semiconductors and insulators", "design": {"substrate": "MoS2 R3m", "film": "MoP", "fit": 1}, "method": "One abrupt interface between two stoichiometric slabs in vacuum, at 0 K, with the film strained to the substrate. Indices are on the axes of each space group's standard setting. Each crystal was relaxed beforehand in r²SCAN+rVV10 in VASP. The learned potential PET-MAD ranked its faces and endings, and with D3 chose the arrangement, and but for magnetic metals and some other magnets set the film's thinning and inner displacements and each slab's far face, which DFT holds as they are. r²SCAN+rVV10 in our DFT code (PAW, 480 eV, dipole correction) relaxed up to 6 Å on each side of the interface, and the same atoms of each slab alone, for up to three pairs of endings. The values are those of the pair with the highest work of separation less the cost of its two cuts, which is the potential's less what the bare slabs gain in DFT. Band edges are those of the unstrained bulk crystals in HSE06, plus any spin–orbit shift from r²SCAN in VASP, lined up by the atoms' potentials in each slab's middle, and followed to the interface along any field there.", "check_against_measurements": {"summary": "The barriers were compared with published measurements on 249 pairs, whatever face was measured and with a pair's two barriers related by its measured gap, and were 0.45 eV off for electrons and 0.53 for holes (root mean square), with the largest misses on wide gaps. Their differences between two substrates under one metal beat predicting none, though for electrons only narrowly without the gaps of over 5 eV, but those between two metals on one substrate didn't: they were 0.44 eV off against 0.38, though 70% of those measured at 0.2 eV or more had the right sign. The works were compared with those of 62 pairs, mostly from liquid drops on ceramics or glass and then raised by 28% (the median by which the solid metals' calculated surface energies exceed their liquids' measured surface tensions), and were 0.76 J/m² too high on average, most of all on nitrides, SiC and diamond, and their differences were worse than predicting none (1.04 against 0.54 J/m²). The dipole is unchecked. Where two metals' barriers were calculated to differ by 0.65 eV or more, the measured difference was typically a third of that, so a ranking of metals is the calculation's, and may not hold in real contacts. The 25 electron barriers that were calculated at 0.6 eV or less, with 1.5 eV or more for holes, were 0.5 eV too low on average. About a fifth of the library was added after this comparison: most of its magnets, ordered alloys and semimetals, every crystal of over 24 atoms, and those with Pr, Nd or a noble gas. Eleven electron barriers with those metals, seven of them Cr's, were then 0.77 eV off, or 0.43 without Cr on BN, which was 2.2 eV too low. Three more were stopped unfinished.", "properties": {"electron barrier": {"bar": "missed, with an error in a change of substrate of 0.63 eV, against a bar of 0.40 and 1.31 for predicting no change", "least_change_taken_as_resolved": "0.65 eV"}, "hole barrier": {"bar": "missed, with an error in a change of substrate of 0.80 eV, against a bar of 0.40 and 1.71 for predicting no change", "least_change_taken_as_resolved": "0.8 eV"}}, "failed": {"a barrier's change between two metals on one substrate": "an error of 0.44 eV, against a bar of 0.40 and 0.38 for predicting no change", "work of separation": "an error in a change of 1.04 J/m², against a bar of 0.45 and 0.54 for predicting no change"}}, "known_limit": "Against measurements of liquid metals on crystals with a gap, this method's works of separation did worse than predicting no change. They are those of ideal, clean faces, and can be many times the measured ones, above all on diamond, SiC and nitrides. Our DFT code often warns that a k-mesh, which is shifted off Γ, lacks the crystal's symmetry. For 107 bulk crystals with that warning, the HSE06 gaps were within 0.1 eV of VASP's. Its effect on the slabs is untested.", "warnings": ["Nothing tests how far the two crystals would react in time, or whether this interface could be grown. Other faces, endings or oxygen contents can give very different values."], "substrate": {"formula": "MoS2", "space_group": "R3m", "lattice_lengths_A": [3.178, 3.178, 18.608], "face": "(0001)", "cells_in_the_ending": 1, "outer_planes_before_relaxing": "S, Mo at 1.6 Å", "on_the_relaxed_bare_face": "each element's outermost atom lies at a depth of 0.0 Å for S and 1.6 Å for Mo", "hse06_gap_eV": 1.41, "r2scan_rvv10_gap_without_spin_orbit_coupling_eV": 1.02, "spin_orbit_coupling_included": true, "bare_ionisation_energy_eV": 5.74, "bare_electron_affinity_eV": 4.33}, "film": {"formula": "MoP", "space_group": "P-6m2", "lattice_lengths_A": [3.229, 3.229, 3.18], "face": "(0001)", "cells_in_the_ending": 1, "outer_planes_before_relaxing": "Mo, P at 1.6 Å", "on_the_relaxed_bare_face": "each element's outermost atom lies at a depth of 0.0 Å for Mo and 1.4 Å for P", "note": "The lattice lengths are the unstrained crystal's, and the bare levels the strained film's.", "bare_work_function_eV": 4.25}, "fit": "1 cell of MoP(0001) on 1 of MoS₂(0001), with [2-1-10] along [1-210], in 8.7 Å² and 20 atoms; the film is strained by −1.6% and −1.6% in the plane and +1.1% along its normal", "values": {"electron_barrier_eV": 0.51, "hole_barrier_eV": 0.9, "work_of_separation_J_per_m2": 2.53, "shortest_distance_across_A": 2.43, "interface_dipole_eV": -0.59}, "standard_errors": {}, "definitions": {"electron_barrier_eV": "The substrate's conduction edge less the Fermi level.", "hole_barrier_eV": "The Fermi level less the substrate's valence edge.", "work_of_separation_J_per_m2": "The energy to part the interface into two relaxed slabs, with the film still strained.", "shortest_distance_across_A": "The shortest distance between an atom of the substrate and one of the film.", "interface_dipole_eV": "How far joining raises the film's levels against the substrate's, from where a common vacuum level puts them."}, "search": ["the learned potential PET-MAD, with D3's dispersion, relaxed 32 placings of 2 pairs of endings, and has a work of separation of 2.67 J/m² for this one", "MoS₂ ends, before relaxing and in one cell of its face, in S, Mo at 1.6 Å", "MoP ends, before relaxing and in one cell of its face, in Mo, P at 1.6 Å"], "other_endings": [], "bonding": "shortest distance across 2.43 Å (Mo–S, the film's atom first); contacts within 1.17 times their covalent radii and 0.7 Å of both atoms' shortest: Mo–S 11.4 per nm² at 2.43 Å", "structure": {"cell_A": [[3.178, 0.0, 0.0], [-1.589, 2.752, 0.0], [0.0, 0.0, 50.4]], "symbols": "S Mo S S Mo S S Mo S S Mo S P Mo P Mo P Mo P Mo", "substrate_atoms": 12, "positions_from_the_learned_potential_A": [[1.59, 0.93, 7.63], [-0.0, 0.01, 9.18], [1.59, 0.93, 10.74], [-0.0, 0.0, 13.77], [-0.0, 1.83, 15.33], [0.0, 0.0, 16.88], [-0.0, 1.83, 19.97], [1.59, 0.92, 21.53], [0.0, 1.83, 23.08], [1.6, 0.9, 26.06], [1.59, 2.73, 27.6], [1.6, 0.9, 29.21], [0.0, 1.8, 42.77], [1.59, 0.88, 41.15], [0.0, 1.8, 39.56], [1.59, 0.88, 37.94], [-0.0, 1.8, 36.32], [1.59, 0.88, 34.74], [-0.0, 1.8, 33.06], [1.59, 0.89, 31.56]], "relaxed_positions_A": [[1.59, 0.93, 7.63], [-0.0, 0.01, 9.18], [1.59, 0.93, 10.74], [0.0, 0.0, 13.77], [0.0, 1.83, 15.33], [0.0, 0.0, 16.88], [0.0, 1.83, 19.97], [1.59, 0.92, 21.53], [0.0, 1.83, 23.08], [1.58, 0.91, 26.11], [1.58, 2.74, 27.66], [1.58, 0.91, 29.23], [0.01, 1.82, 42.84], [1.6, 0.9, 41.22], [0.01, 1.82, 39.62], [1.6, 0.9, 38.01], [0.01, 1.82, 36.39], [1.59, 0.9, 34.8], [0.0, 1.82, 33.11], [1.59, 0.9, 31.66]], "largest_force_eV_per_A": 0.073}, "run_times": ["structure search with the learned potential PET-MAD and D3 (20 atoms): 78 s on 16 vCPUs (AMD EPYC).", "r²SCAN+rVV10 potentials and edges of a bulk crystal in our DFT code (3 atoms): 9 s on 16 vCPUs (AMD EPYC).", "HSE06 band edges of a bulk crystal in our DFT code (3 atoms): 17 s on 16 vCPUs (AMD EPYC).", "r²SCAN+rVV10 relaxation of a slab in our DFT code, 3 runs (8 to 20 atoms): 17 to 99 s each on 16 vCPUs (AMD EPYC, Intel Xeon).", "r²SCAN+rVV10 single point of a slab in our DFT code, 3 runs (8 to 20 atoms): 10 to 23 s each on 16 vCPUs (AMD EPYC)."]}